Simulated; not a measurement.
{"material": "amorphous Ge₃₂As₂₃Se₄₅", "family": "chalcogenide glasses", "design": {"Ge": 32, "As": 23, "Sb": 0, "Si": 0, "Ga": 0, "chalcogens": {"Se": 100}}, "nominal_atomic_percent": {"Ge": 32, "As": 23, "Se": 45.0}, "method": "One small cell of this glass, which a learned potential quenched from the melt. r²SCAN-D3 in the DFT code relaxed the atoms without spin, in a cell whose volume the potential had set, and HSE06 was run on the result. A gap lies between a cell's highest filled and lowest empty levels at Γ. The gap without tail states leaves about four orbitals per hundred atoms out of each band. The formation energy is from the elements' crystals, with no correction. The quench is many orders of magnitude faster than any real melt's, and the glass has no hydrogen or pores, so a deposited film may be denser or lighter. This composition may crystallise or unmix when it is really melted. In tests r²SCAN-D3 lowered the potential's resting cells by 20 to 75 meV/atom, so the potential's structures are approximate.", "check_against_measurements": "None of these values has been checked against measurements.", "atoms_in_the_cell": {"As": 18, "Ge": 25, "Se": 35}, "shows_crystalline_order": false, "formation_energy_ev_per_atom": -0.073, "r2scan_gap_ev": 0.461, "r2scan_gap_without_tail_states_ev": 1.479, "hse06_gap_ev": 0.737, "hse06_gap_without_tail_states_ev": 1.901, "relaxation": {"converged": true, "steps": 10, "energy_change_ev": -2.301, "largest_force_left_ev_per_angstrom": 0.039}, "structure_from_the_learned_potential": {"cubic_cell_side_angstrom": 13.002, "positions_angstrom": {"As": [[5.854, 6.677, 4.863], [12.568, 9.71, 5.496], [1.041, 0.898, 1.894], [12.439, 9.577, 1.774], [6.612, 4.685, 6.15], [9.753, 10.55, 12.457], [1.127, 10.974, 8.989], [10.146, 12.101, 1.322], [8.834, 5.075, 5.072], [6.501, 5.853, 8.389], [11.23, 5.25, 10.651], [1.653, 10.381, 6.673], [11.912, 9.369, 12.308], [3.042, 9.567, 9.807], [11.624, 2.107, 3.758], [11.397, 7.504, 0.867], [1.482, 12.684, 5.65], [7.627, 6.124, 3.148]], "Ge": [[7.358, 1.408, 3.195], [7.091, 8.293, 9.25], [10.165, 3.295, 11.714], [3.693, 5.615, 4.073], [8.261, 9.153, 0.958], [3.912, 6.146, 11.532], [7.862, 4.217, 9.556], [10.318, 10.198, 6.494], [11.306, 0.664, 12.878], [6.857, 8.936, 5.668], [4.319, 5.034, 9.236], [1.801, 7.088, 2.033], [11.81, 2.206, 6.172], [0.39, 4.214, 4.066], [9.224, 2.698, 4.348], [7.857, 0.024, 1.112], [7.547, 7.12, 12.562], [3.689, 2.358, 2.718], [1.035, 6.344, 9.179], [7.195, 10.983, 4.217], [6.354, 11.973, 7.758], [7.42, 0.846, 11.569], [4.7, 2.383, 9.347], [4.603, 12.374, 10.604], [12.166, 9.536, 9.483]], "Se": [[0.192, 0.754, 7.402], [4.005, 13.0, 8.361], [0.353, 4.267, 10.133], [10.437, 11.055, 8.686], [7.073, 2.083, 8.788], [6.849, 11.561, 10.43], [3.007, 3.356, 4.815], [11.114, 2.837, 0.819], [10.036, 4.597, 8.658], [0.544, 12.95, 12.716], [5.28, 9.712, 7.298], [1.643, 6.873, 4.416], [5.903, 3.099, 2.27], [12.729, 11.798, 4.268], [3.248, 0.039, 2.45], [3.886, 6.009, 1.694], [1.808, 9.385, 1.528], [9.499, 1.837, 6.598], [8.887, 8.244, 6.803], [4.807, 1.491, 11.724], [12.263, 7.545, 8.105], [9.46, 11.606, 4.713], [7.866, 3.996, 11.947], [6.068, 0.061, 4.775], [12.517, 4.462, 6.363], [5.513, 8.036, 11.459], [2.787, 5.934, 7.622], [3.236, 10.908, 11.797], [1.868, 7.729, 11.022], [6.631, 10.887, 1.656], [10.322, 1.085, 10.721], [1.987, 3.03, 1.184], [9.004, 7.667, 10.705], [0.161, 5.892, 0.785], [8.896, 8.208, 3.102]]}}, "structure_relaxed_by_dft": {"cubic_cell_side_angstrom": 13.002, "positions_angstrom": {"As": [[5.877, 7.052, 4.674], [12.629, 9.609, 5.454], [1.162, 0.938, 1.491], [12.486, 9.413, 2.083], [6.482, 5.017, 5.966], [9.806, 10.541, 12.581], [0.967, 10.97, 9.086], [10.213, 12.195, 1.361], [8.83, 5.168, 5.112], [6.438, 5.878, 8.394], [11.178, 5.431, 10.455], [1.585, 10.297, 6.844], [12.102, 9.607, 12.619], [2.872, 9.629, 9.82], [11.417, 1.746, 3.67], [11.567, 7.491, 0.759], [1.541, 12.588, 5.854], [7.746, 6.309, 3.156]], "Ge": [[7.359, 1.394, 3.297], [7.124, 8.257, 9.515], [10.264, 3.491, 11.672], [3.352, 5.381, 4.568], [8.263, 9.135, 0.942], [3.756, 6.186, 11.81], [7.876, 4.181, 9.35], [10.438, 10.26, 6.489], [11.249, 0.78, 12.844], [6.951, 9.014, 5.737], [4.286, 5.084, 9.398], [1.85, 6.94, 2.136], [11.798, 2.016, 6.048], [0.042, 3.931, 3.702], [9.236, 2.723, 4.424], [7.894, 0.117, 1.132], [7.334, 7.043, 12.751], [3.604, 2.278, 2.657], [1.044, 6.395, 8.982], [7.434, 11.01, 4.307], [6.548, 12.005, 7.843], [7.51, 0.99, 11.458], [4.738, 2.377, 9.402], [4.696, 12.332, 10.734], [12.006, 9.447, 9.669]], "Se": [[0.069, 0.616, 7.487], [4.152, 0.035, 8.465], [0.321, 4.355, 9.951], [10.33, 11.053, 8.706], [6.988, 2.098, 8.571], [6.889, 11.485, 10.492], [2.368, 2.881, 4.608], [10.983, 2.964, 0.852], [10.075, 4.463, 8.52], [0.488, 0.185, 12.304], [5.322, 9.887, 7.232], [1.258, 6.728, 4.402], [5.819, 3.163, 2.702], [0.002, 11.701, 4.236], [3.313, 12.962, 2.156], [3.913, 5.849, 2.033], [1.835, 9.252, 1.645], [9.469, 1.856, 6.658], [9.002, 8.311, 6.711], [4.864, 1.502, 11.766], [12.332, 7.579, 7.895], [9.663, 11.678, 4.68], [7.86, 3.958, 11.744], [6.1, 12.953, 4.799], [12.516, 4.262, 6.099], [5.356, 8.047, 11.5], [2.923, 5.889, 7.596], [3.167, 10.962, 11.856], [1.789, 7.699, 10.963], [6.806, 10.958, 1.892], [10.442, 1.34, 10.615], [2.224, 3.04, 0.881], [8.965, 7.584, 10.935], [0.369, 5.952, 0.534], [9.131, 8.295, 3.074]]}}, "run_times": ["a learned potential's quench at 0.5 K/ps in LAMMPS, 4 melts to a run, 4 runs (400 atoms): 7,285 to 7,325 s each on 4 vCPUs (AMD EPYC).", "a learned potential's quench of 6 small cells in LAMMPS (78 atoms): 209 s on 4 vCPUs (AMD EPYC).", "r²SCAN-D3 relaxation, 6 runs (78 to 79 atoms): 127 to 245 s each on 16 vCPUs (Intel Xeon).", "r²SCAN-D3 single point, 6 runs (78 to 79 atoms): 18 to 40 s each on 16 vCPUs (Intel Xeon).", "HSE06 single point, 6 runs (78 to 79 atoms): 252 to 390 s each on 16 vCPUs (Intel Xeon)."]}